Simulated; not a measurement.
{"property": "cleavage with guests", "host": "Mo", "host_structure": "bcc", "plane": "(1 0 0)", "guest": "Fe on Mo sites", "coverage": "2.52 per nm², which is 1 in 4 of the plane's own cells", "series": ["The cleavage of bcc Mo on (1 0 0), with guests on Mo sites, 1 in 4 cells", "The cleavage of bcc Mo on (1 0 0), with Fe on Mo sites"], "definition": "The guests lie in an ordered sheet at the cut. The work of separation is the energy to part the crystal at a cut, per unit area, and so is the sum of the two new faces' energies. The rigid one moves the two sides apart with no atom relaxed, and the traction is its slope with the opening. The relaxed work's change for each guest is the guest's energy on the new face less that in the crystal, which is the segregation energy in Rice and Wang's theory of embrittlement. A negative one weakens the crystal. The number of guests is fixed, as in a fast fracture, and every cell is neutral. The relaxed work takes them from their lowest form in the crystal to their lowest on a face, and the rigid one parts the crystal as it has relaxed around them. The rigid values are those of one cut. The cut one layer further along, or one that leaves the guests on the other half, can be weaker. Other defects of the same atoms in the crystal, such as an interstitial guest beside a vacancy, weren't searched, and may be lower. The z axis is the plane's normal, so a slab's upper face is (1 0 0).", "method": "r²SCAN in VASP 6.6.1 (a patched build), on 40 sites that are 15.8 Å thick, in a cell of 6.30 × 6.30 Å, with about 12.5 Å of vacuum once they're apart. The learned potential PET-MAD ranked the plane's cuts, of which r²SCAN's lowest was taken, and searched the clean faces for a reconstruction in this cell. It then relaxed the guest from the faces' outermost Mo sites, and from each sort of Mo site in the crystal, in 22 relaxations. r²SCAN relaxed the lowest forms, and every value and structure here is DFT's. In the crystal the plane's lattice and the cell's lean were held, and its height relaxed on the coarser mesh, so the traction at no opening isn't quite zero. The guest started from 9 and 3 μB, which VASP spreads over all its valence electrons, so that its d shell gets under half. In the guest's relaxations, the host's own atoms were given moments only on a face whose clean form has some. Proposed forms in which a layer peels off, or a whole dense plane of a clean face slides onto other sites, were left out, since in a metastable crystal they begin another phase. The slab's middle, with 8 of its atoms, was held as in the crystal. The rest was relaxed on 18 k-points, and the energy is on 49 k-points, with Methfessel–Paxton smearing of 0.16 eV and, where its faces differ, a dipole correction. A relaxation had that only if the slab has a gap and its two vacuum levels differ by over 1 eV. The closed cell has the same points in the plane, and its cut was opened by lengthening its third vector, with fewer points along that as it opens, which can move the curve's tail by up to 3% of the work. All values are from plane waves to 600 eV and the PAW datasets Mo_sv_GW and Fe_sv_GW. Stresses were corrected for the basis's Pulay stress. Moments, parallel on each face, were tried on any d elements among the atoms that lose bonds. A magnetic state is given if it's over 4 meV lower, so where moments are just setting in, a traction can be too high by a few per cent of the peak. PBEsol, RPBE and r²SCAN+rVV10 repeated the key energies, and the traction at r²SCAN's peak, as single points on its structures, strained to their own lattices, but for r²SCAN+rVV10, which is on r²SCAN's. The other functionals had the starting moments of r²SCAN's magnetic states, and tried no others. Bader's charges are from critic2. Neighbours are listed out to 3.33 Å, or to 1.22 times the nearest one's distance if that is more, and gaps are those on the k-mesh. There is no spin–orbit coupling, zero-point motion or temperature.", "known_errors": "On the cases calculated so far, the main method missed its check against published measurements, most of them taken from abstracts or at second hand: against solutes' measured enthalpies of segregation to elements' surfaces, the sign was right in 63 of 69. The size was off by 85% (0.33 eV) at the median of 30, and typically 1.7 times the measured one, and the order was right in 87% of the pairs whose measurements differ by over 30%. In a few tests, a finer k-mesh, a thicker slab or single points in a second code, our DFT code, moved a guest's change in the relaxed work by about 0.01 eV, or under 1% of its cell's work. A harder search of 9 random cases moved none by over 0.01 eV. Those forms are included, but a face, or a guest on a site, may have a lower one too. The changes in the rigid work and the traction depend far more on the guest's form, and on how it lies to the cut: with N in AlN, two equally low forms give the first as 0.0 and −1.0 eV. ", "doubts": ["Some of these results are doubtful; see the notes after them."], "change_in_the_relaxed_work_eV_per_guest": {"r2SCAN": -0.95, "PBEsol": -0.95, "RPBE": -0.92, "r2SCAN+rVV10": -0.97}, "agreement_on_that_change": "The methods agree on the sign. They span 0.05 eV, or 5% of their mean size.", "change_in_the_relaxed_work_percent": {"r2SCAN": -5.6, "PBEsol": -5.5, "RPBE": -6.1, "r2SCAN+rVV10": -5.2}, "change_in_the_rigid_work_eV_per_guest": {"r2SCAN": -1.04, "PBEsol": -0.95, "RPBE": -1.02, "r2SCAN+rVV10": -1.07}, "change_in_the_peak_traction_percent": {"r2SCAN": -3.6, "PBEsol": -2.8, "RPBE": -3.7, "r2SCAN+rVV10": -3.5}, "agreement_on_the_traction's_change": "The methods agree on the sign. They span 0.9 percentage points, or 26% of their mean size.", "relaxed_work_of_separation_J_per_m2": {"with_guests": {"r2SCAN": 6.42, "PBEsol": 6.69, "RPBE": 5.59, "r2SCAN+rVV10": 7.09}, "clean": {"r2SCAN": 6.81, "PBEsol": 7.08, "RPBE": 5.96, "r2SCAN+rVV10": 7.48}}, "peak_traction_GPa": {"with_guests": {"r2SCAN": 41.3, "PBEsol": 41.0, "RPBE": 35.8, "r2SCAN+rVV10": 43.1}, "clean": {"r2SCAN": 42.9, "PBEsol": 42.2, "RPBE": 37.1, "r2SCAN+rVV10": 44.6}}, "cut": {"bonds_broken_in_the_cell": "16 Mo–Mo of 2.73 Å, 8 Mo–Mo of 3.15 Å", "outermost_atoms": "4 Mo on both faces", "gap_between_its_atomic_planes_ang": 1.58}, "perfect_crystal_r2SCAN": {"space_group": "Im-3m (229)", "conventional_cell_to_which_the_indices_refer": {"a_ang": 3.151}, "atoms": [{"element": "Mo", "neighbours_ang": "8 Mo at 2.729, 6 Mo at 3.151", "bader_charge_e": 0.0}]}, "guest_in_the_crystal_r2SCAN": {"distance_from_the_cut's_middle_ang": 0.78, "neighbours_ang": "8 Mo at 2.726, 2 Mo at 3.101, 4 Mo at 3.151", "bader_charge_e": -0.04, "moment_muB": 2.95, "expansion_along_the_normal_ang": -0.04, "starts_on_the_coarser_mesh": [{"start": "one of the search's, from 9 μB on the guest", "ended": "as the one given"}, {"start": "one of the search's, from 3 μB on the guest", "energy_eV": 0.0}], "structure": {"cell_ang": [[6.303, 0.0, 0.0], [0.0, 6.303, 0.0], [0.0, 0.0, 15.716]], "atoms_ang": ["Mo 1.573 -1.573 0.779", "Mo 3.151 -3.151 2.315", "Mo 4.727 -4.727 3.921", "Mo 6.303 -6.303 5.496", "Mo 7.879 -7.879 7.072", "Mo 9.454 -9.454 8.656", "Mo 11.030 -11.030 10.223", "Mo 12.606 -12.606 11.787", "Mo 14.178 -14.178 13.365", "Mo 1.573 1.573 0.779", "Mo 3.151 0.000 2.350", "Mo 4.727 -1.576 3.921", "Mo 6.303 -3.151 5.499", "Mo 7.879 -4.727 7.072", "Mo 9.454 -6.303 8.645", "Mo 11.030 -7.879 10.223", "Mo 12.606 -9.454 11.794", "Mo 14.178 -11.033 13.365", "Mo 15.757 -12.606 14.930", "Mo 4.730 -1.573 0.779", "Mo 6.303 -3.151 2.350", "Mo 7.879 -4.727 3.921", "Mo 9.454 -6.303 5.499", "Mo 11.030 -7.879 7.072", "Mo 12.606 -9.454 8.645", "Mo 14.182 -11.030 10.223", "Mo 15.757 -12.606 11.794", "Mo 17.336 -14.178 13.365", "Mo 18.908 -15.757 14.930", "Mo 4.730 1.573 0.779", "Mo 6.303 0.000 2.357", "Mo 7.879 -1.576 3.921", "Mo 9.454 -3.151 5.488", "Mo 11.030 -4.727 7.072", "Mo 12.606 -6.303 8.648", "Mo 14.182 -7.879 10.223", "Mo 15.757 -9.454 11.829", "Mo 17.336 -11.033 13.365", "Mo 18.908 -12.606 14.930", "Fe 15.757 -15.757 14.930"]}}, "guest_on_a_face_r2SCAN": {"face": "upper", "height_over_the_host's_outermost_atom_ang": -0.03, "neighbours_ang": "1 Mo at 2.480, 2 Mo at 2.618, 1 Mo at 2.762, 2 Mo at 2.874, 1 Mo at 2.972", "bader_charge_e": -0.09, "moment_muB": 2.88, "work_function_eV": {"upper_face": 3.7, "lower_face": 3.98}, "moment_muB_per_cell": 2.37, "starts_on_the_coarser_mesh": [{"start": "one of the search's, from 9 μB on the guest", "ended": "as the one given"}, {"start": "one of the search's, from 3 μB on the guest", "energy_eV": 0.3, "ended": "before it had converged", "face": "upper", "height_over_the_host's_outermost_atom_ang": -0.22, "neighbours_ang": "3 Mo at 2.482, 1 Mo at 2.493, 1 Mo at 2.789, 4 Mo at 3.159", "moment_muB": 2.63}], "structure": {"cell_ang": [[6.303, 0.0, 0.0], [0.0, 6.303, 0.0], [0.0, 0.0, 26.7]], "atoms_ang": ["Mo 1.746 -1.405 6.361", "Mo 3.138 -3.165 7.794", "Mo 4.727 -4.728 9.408", "Mo 6.301 -6.305 10.964", "Mo 7.879 -7.879 12.553", "Mo 9.454 -9.454 14.128", "Mo 11.033 -11.031 15.724", "Mo 12.597 -12.614 17.258", "Mo 14.180 -14.174 18.899", "Mo 1.397 1.396 6.360", "Mo 3.159 0.007 7.794", "Mo 4.722 -1.581 9.409", "Mo 6.301 -3.154 10.960", "Mo 7.879 -4.727 12.553", "Mo 9.454 -6.303 14.128", "Mo 11.029 -7.879 15.720", "Mo 12.609 -9.449 17.259", "Mo 14.166 -11.046 18.898", "Mo 15.835 -12.444 20.278", "Mo 4.550 -1.754 6.362", "Mo 6.310 -3.145 7.794", "Mo 7.873 -4.733 9.407", "Mo 9.452 -6.305 10.960", "Mo 11.030 -7.879 12.553", "Mo 12.606 -9.454 14.128", "Mo 14.186 -11.026 15.728", "Mo 15.763 -12.603 17.259", "Mo 17.331 -14.184 18.884", "Mo 19.070 -15.680 20.278", "Mo 4.898 1.746 6.361", "Mo 6.292 -0.012 7.798", "Mo 7.878 -1.576 9.408", "Mo 9.452 -3.154 10.957", "Mo 11.030 -4.727 12.553", "Mo 12.606 -6.303 14.128", "Mo 14.180 -7.876 15.724", "Mo 15.760 -9.451 17.286", "Mo 17.340 -11.031 18.899", "Mo 18.772 -12.742 20.287", "Fe 15.634 -15.880 20.253"]}}, "clean_slab_r2SCAN": {"work_function_eV": 3.97, "largest_move_from_the_crystal's_sites_ang": 0.27, "gain_over_the_plane's_own_cell_by_reconstructing_J_per_m2": 0.15}, "rigid_opening_with_guests_r2SCAN": {"columns": ["opening_ang", "energy_J_per_m2", "traction_GPa", "largest_moment_muB"], "rows": ["0 | 0.0 | -0.25 | 2.95", "0.25 | 0.407 | 29.0 | 3.06", "0.45 | 1.105 | 39.1 | 3.11", "0.65 | 1.92 | 41.3 | 3.14", "0.9 | 2.927 | 38.6 | 3.17", "1.4 | 4.567 | 27.1 | 3.2", "apart | 7.153 | – | 3.24"]}, "rigid_opening_clean_r2SCAN": {"columns": ["opening_ang", "energy_J_per_m2", "traction_GPa", "largest_moment_muB"], "rows": ["0 | 0.0 | -0.46 | –", "0.25 | 0.418 | 31.0 | –", "0.45 | 1.153 | 40.9 | –", "0.65 | 2.0 | 42.9 | –", "0.9 | 3.052 | 40.6 | –", "1.4 | 4.792 | 29.3 | –", "2.2 | 6.391 | 12.4 | 0.62", "apart | 7.573 | – | 0.74"]}, "notes_on_the_results": {"doubts": ["From either of two starts, a single point for PBEsol's value kept under half the moments of the state that it repeats, so it may be another magnetic state's.", "From either of two starts, a single point for RPBE's value kept under half the moments of the state that it repeats, so it may be another magnetic state's.", "A relaxation ended before it had converged.", "r²SCAN gave the host's atoms at the faces moments of up to 0.86 μB, though the crystal isn't a magnet. It tends to overstate metals' magnetism."]}, "run_times": ["r²SCAN relaxation of the crystal, in VASP (1 atoms): 178 s on 16 vCPUs (AMD EPYC).", "a search of cuts and their faces on the learned potential PET-MAD (10 atoms): 68 s on 16 vCPUs (Intel Xeon).", "r²SCAN relaxation of a slab, in VASP (10 atoms): 504 s on 16 vCPUs (AMD EPYC).", "r²SCAN trial of moments, in VASP (10 atoms): 2,384 s on 16 vCPUs (AMD EPYC).", "r²SCAN relaxation of a slab, from a shake, in VASP (10 atoms): 1,091 s on 16 vCPUs (AMD EPYC).", "a search of faces in a wider cell on the learned potential PET-MAD (40 atoms): 252 s on 16 vCPUs (Intel Xeon).", "r²SCAN relaxation of a slab, in VASP, 4 runs (40 atoms): 1,081 to 35,749 s each on 32 vCPUs (AMD EPYC).", "r²SCAN trial of moments, in VASP (40 atoms): 6,161 s on 32 vCPUs (AMD EPYC).", "r²SCAN relaxation of a slab, from a shake, in VASP (40 atoms): 6,433 s on 32 vCPUs (AMD EPYC).", "a search of a guest's sites on the learned potential PET-MAD (40 atoms): 62 s on 16 vCPUs (AMD EPYC).", "r²SCAN single point of the closed cell, in VASP, 3 runs (40 atoms): 1,000 to 3,808 s each on 32 vCPUs (AMD EPYC, Intel Xeon).", "r²SCAN single point of a slab, in VASP, 4 runs (40 atoms): 3,921 to 17,612 s each on 32 vCPUs (AMD EPYC, Intel Xeon).", "r²SCAN single point of a partly opened cut, in VASP, 11 runs (40 atoms): 1,356 to 16,065 s each on 32 vCPUs (AMD EPYC, Intel Xeon).", "PBEsol relaxation of the crystal, in VASP (1 atoms): 78 s on 16 vCPUs (AMD EPYC).", "PBEsol single point of the closed cell, in VASP, 3 runs (40 atoms): 855 to 3,987 s each on 32 vCPUs (AMD EPYC, Intel Xeon).", "PBEsol single point of a slab, in VASP, 6 runs (40 atoms): 1,994 to 7,228 s each on 32 vCPUs (AMD EPYC, Intel Xeon).", "PBEsol single point of a partly opened cut, in VASP, 2 runs (40 atoms): 907 to 3,977 s each on 32 vCPUs (AMD EPYC, Intel Xeon).", "RPBE relaxation of the crystal, in VASP (1 atoms): 36 s on 16 vCPUs (AMD EPYC).", "RPBE single point of the closed cell, in VASP, 3 runs (40 atoms): 942 to 4,106 s each on 32 vCPUs (AMD EPYC, Intel Xeon).", "RPBE single point of a slab, in VASP, 6 runs (40 atoms): 1,734 to 14,769 s each on 32 vCPUs (AMD EPYC, Intel Xeon).", "RPBE single point of a partly opened cut, in VASP, 2 runs (40 atoms): 847 to 3,142 s each on 32 vCPUs (AMD EPYC).", "r²SCAN+rVV10 single point of the closed cell, in VASP, 2 runs (40 atoms): 1,224 to 3,643 s each on 32 vCPUs (AMD EPYC).", "r²SCAN+rVV10 single point of a slab, in VASP, 4 runs (40 atoms): 1,966 to 13,029 s each on 32 vCPUs (AMD EPYC, Intel Xeon).", "r²SCAN+rVV10 single point of a partly opened cut, in VASP, 2 runs (40 atoms): 1,623 to 4,262 s each on 32 vCPUs (AMD EPYC).", "r²SCAN relaxation of the crystal with its guest, in VASP, 2 runs (40 atoms): 3,985 to 5,798 s each on 32 vCPUs (AMD EPYC, Intel Xeon).", "a single point, in VASP, with no result as it passed its time limit: 36,004 s on 32 vCPUs (AMD EPYC)."]}